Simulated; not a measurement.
{"formula": "La2Ni2GaAl", "space_group": "Pm", "property": "orbital make-up of the electronic states", "method": {"name": "r²SCAN, with Löwdin's projections of the states", "program": "our DFT code", "known_error": "In our tests on 61 crystals, our DFT code and VASP agreed within 0.05 eV on a centre and 1 point on a share nine times in ten, but another choice of orbitals often changes a share by 10 to 60% of itself, and typically moves a centre by 0.1 eV, or by 0.3 for an early metal's d and 0.7 for a metal's p."}, "notes": ["Our DFT code projects the states on free atoms' orbitals, made orthogonal by Löwdin's method, and our own script averages over energy, so counts and shares are approximate.", "A shell's centre is the mean energy of the middle 80% of its filled states, over all its element's atoms, and its marks are the means around their 10% and 90% points. Its count includes its share of the bonds, so a formally empty shell has one too.", "Energies are from the Fermi level, and states are counted down to −12 eV, or −17 for La 5d, Ga 4s, Ga 4p and Al 3p. A shell may have gaps between its marks, so its centre is a mean and needn't be a level. Weight in a distant band can pull a mark far out, and the centre too.", "Densities of states are of both spins, and are converged to about 5%, except beside narrow peaks and in dips. Those at the Fermi level are averaged over about 0.1 eV, so beside a steep edge they take in its tail.", "The rest of the states lies in shells that aren't named, such as most elements' outer s, or in no orbital, as between the atoms. Most metals' empty p shells aren't projected on, so their neighbours' counts and shares take in part of that weight.", "The d shell of La is wide enough to take in part of the neighbours' states, so its weight in the filled states and at the Fermi level can be too high.", "The f shell of La is empty in the free atom, so its count is mixed in from other states, and its weight in the filled states and at the Fermi level depends much on the projection."], "structure": {"cell": {"a": 7.082, "b": 4.1, "c": 12.306, "beta": 89.92}, "sites": [["La", "1a", 0, 0, 0], ["La", "1a", 0.0051, 0, 0.4203], ["La", "1a", 0.1425, 0, 0.7072], ["La", "1a", 0.4987, 0, 0.9164], ["La", "1a", 0.5114, 0, 0.4994], ["La", "1a", 0.6446, 0, 0.2068], ["Ni", "1a", 0.2234, 0, 0.2102], ["Ni", "1a", 0.7223, 0, 0.7101], ["Ni", "1b", 0.2045, 0.5, 0.8795], ["Ni", "1b", 0.2222, 0.5, 0.5378], ["Ni", "1b", 0.704, 0.5, 0.0356], ["Ni", "1b", 0.7137, 0.5, 0.3725], ["Ga", "1b", 0.4961, 0.5, 0.7067], ["Ga", "1b", 0.8341, 0.5, 0.5969], ["Ga", "1b", 0.998, 0.5, 0.2119], ["Al", "1b", 0.3261, 0.5, 0.0983], ["Al", "1b", 0.3322, 0.5, 0.3213], ["Al", "1b", 0.8269, 0.5, 0.8186]], "relaxed_in": "r²SCAN", "starting_structure": "a guess, made by putting other elements into another crystal's structure, and relaxing or resizing it with learned potentials"}, "values": {"filled_shells": {"La 5d": {"electrons_per_atom": 2.4, "centre_eV": -2.25, "lower_mark_eV": -5.3, "upper_mark_eV": -0.4}, "La 4f": {"electrons_per_atom": 0.2, "centre_eV": -1.41, "lower_mark_eV": -3.1, "upper_mark_eV": -0.2}, "Ni 3d": {"electrons_per_atom": 8.9, "centre_eV": -1.85, "lower_mark_eV": -2.6, "upper_mark_eV": -1.1}, "Ga 4s": {"electrons_per_atom": 1.2, "centre_eV": -6.29, "lower_mark_eV": -8.3, "upper_mark_eV": -2.8}, "Ga 4p": {"electrons_per_atom": 2.2, "centre_eV": -2.43, "lower_mark_eV": -7.0, "upper_mark_eV": -0.4}, "Al 3p": {"electrons_per_atom": 2.2, "centre_eV": -2.52, "lower_mark_eV": -7.6, "upper_mark_eV": -0.4}}, "states_at_the_fermi_level_per_eV_per_atom": 0.75, "mean_states_per_eV_per_atom_in_ranges_from_the_fermi_level": {"−1.5 to 0 eV": 0.75, "−0.3 to 0 eV": 0.59, "0 to 0.3 eV": 0.69, "0 to 1.5 eV": 0.59}, "shares_at_the_fermi_level_percent": {"La 5d": 33, "Ni 3d": 21, "Ga 4p": 16, "Al 3p": 14, "La 4f": 6, "Ga 4s": 1, "the rest": 9}, "states_at_the_fermi_level_per_eV_per_atom_of_its_element": {"La 5d": 0.75, "La 4f": 0.13, "Ni 3d": 0.49, "Ga 4s": 0.044, "Ga 4p": 0.71, "Al 3p": 0.65}}, "ground_state": {"method": "r²SCAN", "program": "our DFT code", "energy_above_hull_meV_per_atom": 47, "magnetic_order": "none"}, "notes_on_the_results": {"notes": ["Within 1.5 eV of the Fermi level the density of states, per eV and atom and averaged over about 0.1 eV, is highest (1.13) at the lower end of that range. Within 1.5 eV of the Fermi level it is lowest (0.35) at +0.65 eV."]}, "run_times": {"this_property": ["Our DFT code, r²SCAN single point with density of states (18 atoms, 135 k-points, 960-point k-mesh for the density of states): 4.8 min on 16 vCPUs (Intel Xeon)."]}}